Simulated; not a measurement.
{"series": "added HX (1.9 per nm², or 1/6 for each (1×1) cell of the unreconstructed face), on GaN(0001), with OH on three in four of the top Ga atoms and H₂O on the rest", "what_changes": "the halogen X", "about": "These values are gathered from the members' own records, and the series may have further members that aren't given here. A pair of members is compared in the methods that have both. The methods disagree on it if two put it in opposite orders, each by more than any stated margin, and it's otherwise too close to tell if one is within that margin. Signs are counted likewise. A percentage is null where the mean size is within the margin. Agreement between methods doesn't show that they're right.", "quantities": [{"quantity": "the mean energy of HX(g) → HX(surface, split or whole), in eV", "methods_and_checks": ["r²SCAN+rVV10, on the lowest structures that a search on learned potentials and DFT's relaxations found. A mean or a change counts from the starting surface. RPBE, rev-vdW-DF2 and HSE06 are single points on the r²SCAN+rVV10 structures and lattice, and of those only rev-vdW-DF2 has dispersion. The cell keeps the untreated lattice, so a modified layer can be strained. Energies have no zero-point, thermal or spin–orbit terms, and none is a barrier. These values haven't been checked against measurements. "], "members": [{"member": "F", "note": "Back bonds broken in the cell: 7. Added atoms that lie beneath a neighbour, other than H on N, O or a halogen: 0. Atoms other than H, N, O, S and halogens that lie over 1.2 Å from the starting places that they best match: 2 Ga (up to 5.7 Å; 2 lifted by over 1.5 Å, and at most 2.9). Still whole: 0 of the 2 HF. New bonds to the starting surface's terminal groups aren't counted, though those can take part. The starting surface had 2 H₂O more. Formed, and still on the surface: 1 NH₃ (1 bonded to an atom of the surface). Its own record lists a doubt.", "r²SCAN+rVV10": -1.65, "RPBE": -1.51, "rev-vdW-DF2": -1.41, "HSE06": -1.61}, {"member": "Cl", "note": "Back bonds broken in the cell: 8. Added atoms that lie beneath a neighbour, other than H on N, O or a halogen: 0. Atoms other than H, N, O, S and halogens that lie over 1.2 Å from the starting places that they best match: 2 Ga (up to 5.8 Å; 2 lifted by over 1.5 Å, and at most 2.8). Still whole: 0 of the 2 HCl. New bonds among the surface's own atoms: 1 Ga–N. New bonds to the starting surface's terminal groups aren't counted, though those can take part. The starting surface had 3 H₂O more. Formed, and still on the surface: 1 H₃O⁺ and 1 NH₃ (1 bonded to an atom of the surface). Its own record lists a doubt.", "r²SCAN+rVV10": -1.87, "RPBE": -1.57, "rev-vdW-DF2": -1.67, "HSE06": -1.8}], "agreement": {"margin": 0.03, "all methods": {"on_each_member's_sign": {"agree": 2, "disagree": 0}, "on_each_pair's_order": {"agree": 1, "disagree": 0}}, "RPBE against r²SCAN+rVV10": {"on_each_member's_sign": {"agree": 2, "disagree": 0}, "on_each_pair's_order": {"agree": 1, "disagree": 0}, "mean_difference": 0.22, "mean_absolute_difference_as_percent_of_the_mean_size": 12.5, "mean_absolute_difference_in_changes_between_members_as_percent_of_their_mean_size": 72.7}, "rev-vdW-DF2 against r²SCAN+rVV10": {"on_each_member's_sign": {"agree": 2, "disagree": 0}, "on_each_pair's_order": {"agree": 1, "disagree": 0}, "mean_difference": 0.22, "mean_absolute_difference_as_percent_of_the_mean_size": 12.5, "mean_absolute_difference_in_changes_between_members_as_percent_of_their_mean_size": 18.2}, "HSE06 against r²SCAN+rVV10": {"on_each_member's_sign": {"agree": 2, "disagree": 0}, "on_each_pair's_order": {"agree": 1, "disagree": 0}, "mean_difference": 0.055, "mean_absolute_difference_as_percent_of_the_mean_size": 3.1, "mean_absolute_difference_in_changes_between_members_as_percent_of_their_mean_size": 13.6}}}, {"quantity": "the rise of the vacuum level over the slab's inside, in eV", "methods_and_checks": ["r²SCAN+rVV10, on the lowest structures that a search on learned potentials and DFT's relaxations found. A mean or a change counts from the starting surface. RPBE, rev-vdW-DF2 and HSE06 are single points on the r²SCAN+rVV10 structures and lattice, and of those only rev-vdW-DF2 has dispersion. The cell keeps the untreated lattice, so a modified layer can be strained. Energies have no zero-point, thermal or spin–orbit terms, and none is a barrier. These values haven't been checked against measurements. A rebuilt layer's shift of levels depends on the structure that its search ended in, which all the methods share. In 76 such layers a second search moved it by a mean 22% (0.24 eV) in r²SCAN+rVV10, and by up to 2 eV, with a change of sign. It moved 78 plain overlayers' shifts by a mean 4%, and seven of those by 0.05 to 0.5 eV."], "members": [{"member": "F", "note": "Its own record lists a doubt.", "RPBE": 0.16, "rev-vdW-DF2": 0.17, "HSE06": 0.19}, {"member": "Cl", "note": "Its own record lists a doubt.", "RPBE": 0.42, "rev-vdW-DF2": 0.4}]}, {"quantity": "the energy to take off NH₃(g), in eV", "methods_and_checks": ["r²SCAN+rVV10. Each value is one local removal from the lowest structure that a search found, with ligands from within 5 Å. What stays behind was only relaxed, so a value is an upper bound, and can jump by several eV between members with the atom that was within reach and how well its hole heals. All the methods share those structures, so their agreement doesn't make such a jump a trend in etching. None has been checked against a measurement. RPBE, rev-vdW-DF2 and HSE06 are single points on the r²SCAN+rVV10 structures and lattice, and of those only rev-vdW-DF2 has dispersion. The cell keeps the untreated lattice, so a modified layer can be strained. Energies have no zero-point, thermal or spin–orbit terms, and none is a barrier."], "members": [{"member": "F", "note": "Bonds cut: 1 Ga–N. It had 3 of its 3 ligands already. Its own record lists a doubt.", "RPBE": 0.7, "rev-vdW-DF2": 1.14, "HSE06": 1.0}, {"member": "Cl", "note": "Bonds cut: 1 Ga–N. It had 3 of its 3 ligands already. Its own record lists a doubt.", "RPBE": 0.37, "rev-vdW-DF2": 0.94, "HSE06": 0.75}]}]}